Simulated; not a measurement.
{"material": "P4₂/mnm TaO₂(100) on Fm-3m HfO₂(110)", "family": "metals on semiconductors and insulators", "design": {"substrate": "HfO2 Fm-3m", "film": "TaO2", "fit": 1}, "method": "One abrupt interface between two stoichiometric slabs in vacuum, at 0 K, with the film strained to the substrate. Indices are on the axes of each space group's standard setting. Each crystal was relaxed beforehand in r²SCAN+rVV10 in VASP. The learned potential PET-MAD ranked its faces and endings, and with D3 chose the arrangement, and but for magnetic metals and some other magnets set the film's thinning and inner displacements and each slab's far face, which DFT holds as they are. r²SCAN+rVV10 in our DFT code (PAW, 480 eV, dipole correction) relaxed up to 6 Å on each side of the interface, and the same atoms of each slab alone, for up to three pairs of endings. The values are those of the pair with the highest work of separation less the cost of its two cuts, which is the potential's less what the bare slabs gain in DFT. That pair's bare film is then compared, by its shape, with a table, made once beforehand, of the substrates that this library's calculations relaxed for the same cut of its face. Here the most like of them lies clearly above the lowest in a cell that tiles this one, of those with no more paired anions. So the film is also started from that lowest slab, strained to fit, and relaxed and run in the same way as the search's. It ends 0.08 J/m² lower, so the work of separation, the film's bare levels and the dipole are that film's. Band edges are those of the unstrained bulk crystals in HSE06, plus any spin–orbit shift, lined up by the atoms' potentials in each slab's middle, and followed to the interface along any field there. The spin–orbit shifts of HfO₂ are from r²SCAN in VASP.", "check_against_measurements": {"summary": "The barriers were compared with published measurements on 249 pairs, whatever face was measured and with a pair's two barriers related by its measured gap, and were 0.45 eV off for electrons and 0.53 for holes (root mean square), with the largest misses on wide gaps. Their differences between two substrates under one metal beat predicting none, though for electrons only narrowly without the gaps of over 5 eV, but those between two metals on one substrate didn't: they were 0.44 eV off against 0.38, though 70% of those measured at 0.2 eV or more had the right sign. The works were compared with those of 62 pairs, mostly from liquid drops on ceramics or glass and then raised by 28% (the median by which the solid metals' calculated surface energies exceed their liquids' measured surface tensions), and were 0.76 J/m² too high on average, most of all on nitrides, SiC and diamond, and their differences were worse than predicting none (1.04 against 0.54 J/m²). The dipole is unchecked. Where two metals' barriers were calculated to differ by 0.65 eV or more, the measured difference was typically a third of that, so a ranking of metals is the calculation's, and may not hold in real contacts. The 25 electron barriers that were calculated at 0.6 eV or less, with 1.5 eV or more for holes, were 0.5 eV too low on average. About a fifth of the library was added after this comparison: most of its magnets, ordered alloys and semimetals, every crystal of over 24 atoms, and those with Pr, Nd or a noble gas. Eleven electron barriers with those metals, seven of them Cr's, were then 0.77 eV off, or 0.43 without Cr on BN, which was 2.2 eV too low. Three more were stopped unfinished.", "properties": {"electron barrier": {"bar": "missed, with an error in a change of substrate of 0.63 eV, against a bar of 0.40 and 1.31 for predicting no change", "least_change_taken_as_resolved": "0.65 eV"}, "hole barrier": {"bar": "missed, with an error in a change of substrate of 0.80 eV, against a bar of 0.40 and 1.71 for predicting no change", "least_change_taken_as_resolved": "0.8 eV"}}, "failed": {"a barrier's change between two metals on one substrate": "an error of 0.44 eV, against a bar of 0.40 and 0.38 for predicting no change", "work of separation": "an error in a change of 1.04 J/m², against a bar of 0.45 and 0.54 for predicting no change"}}, "known_limit": "Against measurements of liquid metals on crystals with a gap, this method's works of separation did worse than predicting no change. They are those of ideal, clean faces, and can be many times the measured ones, above all on diamond, SiC and nitrides. Our DFT code often warns that a k-mesh, which is shifted off Γ, lacks the crystal's symmetry. For 107 bulk crystals with that warning, the HSE06 gaps were within 0.1 eV of VASP's. Its effect on the slabs is untested.", "warnings": ["Nothing tests how far the two crystals would react in time, or whether this interface could be grown. Other faces, endings or oxygen contents can give very different values."], "caution": "Some of these results are doubtful; see the notes after them.", "substrate": {"formula": "HfO2", "space_group": "Fm-3m", "lattice_lengths_A": [5.038, 5.038, 5.038], "face": "(110)", "cells_in_the_ending": 1, "outer_planes_before_relaxing": "HfO₂, HfO₂ at 1.8 Å", "on_the_relaxed_bare_face": "each element's outermost atom lies at a depth of 0.0 Å for O and 0.3 Å for Hf", "hse06_gap_eV": 5.43, "r2scan_rvv10_gap_without_spin_orbit_coupling_eV": 4.29, "spin_orbit_coupling_included": true, "bare_ionisation_energy_eV": 6.62, "bare_electron_affinity_eV": 1.18}, "film": {"formula": "TaO2", "space_group": "P4_2/mnm", "lattice_lengths_A": [4.948, 4.948, 2.853], "face": "(100)", "cells_in_the_ending": 1, "outer_planes_before_relaxing": "O, Ta at 1.1 Å, O at 2.1 Å, O at 2.5 Å", "on_the_relaxed_bare_face": "each element's outermost atom lies at a depth of 0.0 Å for O and 1.4 Å for Ta", "note": "The lattice lengths are the unstrained crystal's, and the bare levels the strained film's.", "bare_work_function_eV": 4.47}, "fit": "5 cells of TaO₂(100) on 4 of HfO₂(110), with [010] along [001], in 71.8 Å² and 207 atoms; the film is strained by +1.8% and −0.1% in the plane and −1.2% along its normal", "values": {"electron_barrier_eV": 0.93, "hole_barrier_eV": 4.5, "work_of_separation_J_per_m2": 1.9, "shortest_distance_across_A": 1.89, "interface_dipole_eV": 2.35}, "standard_errors": {}, "definitions": {"electron_barrier_eV": "The substrate's conduction edge less the Fermi level.", "hole_barrier_eV": "The Fermi level less the substrate's valence edge.", "work_of_separation_J_per_m2": "The energy to part the interface into two relaxed slabs, with the film still strained.", "shortest_distance_across_A": "The shortest distance between an atom of the substrate and one of the film.", "interface_dipole_eV": "How far joining raises the film's levels against the substrate's, from where a common vacuum level puts them."}, "search": ["the learned potential PET-MAD, with D3's dispersion, relaxed 32 placings, and has a work of separation of 2.21 J/m² for this one, against its own bare slabs", "HfO₂ ends, before relaxing and in one cell of its face, in HfO₂, HfO₂ at 1.8 Å", "TaO₂ ends, before relaxing and in one cell of its face, in O, Ta at 1.1 Å, O at 2.1 Å, O at 2.5 Å"], "other_endings": [], "bonding": "shortest distance across 1.89 Å (Ta–O, the film's atom first); contacts within 1.17 times their covalent radii and 0.7 Å of both atoms' shortest: Ta–O 5.6 per nm² at 1.89–2.17 Å, O–Hf 5.6 per nm² at 2.00–2.43 Å", "structure": {"cell_A": [[0.0, 5.038, 0.0], [-14.249, 0.0, 0.0], [0.0, 0.0, 44.8]], "symbols": "Hf O O Hf O O Hf O O Hf O O Hf O O Hf O O Hf O O Hf O O Hf O O Hf O O Hf O O Hf O O Hf O O Hf O O Hf O O Hf O O Hf O O Hf O O Hf O O Hf O O Hf O O Hf O O Hf O O Hf O O Hf O O Hf O O Hf O O Hf O O Hf O O Hf O O Hf O O Hf O O Hf O O Hf O O Hf O O Hf O O Hf O O Hf O O Hf O O Hf O O Hf O O Hf O O Hf O O Hf O O O Ta O O Ta O O Ta O O Ta O O Ta O O Ta O O Ta O O Ta O O Ta O O Ta O O Ta O O Ta O O Ta O O Ta O O Ta O O Ta O O Ta O O Ta O O Ta O O Ta O O Ta O O Ta O O Ta O O Ta O O Ta O", "substrate_atoms": 132, "positions_from_the_learned_potential_A": [[-7.12, 5.03, 6.87], [-8.91, 1.21, 6.62], [-8.91, 3.82, 6.62], [-8.9, 2.52, 8.27], [-7.12, 3.76, 8.44], [-10.69, 1.26, 8.44], [-10.69, 0.0, 10.3], [-8.91, 1.26, 10.22], [-8.91, 3.78, 10.22], [-8.91, 2.52, 12.01], [-10.69, 3.78, 12.01], [-7.12, 1.26, 12.01], [-10.69, 0.0, 13.79], [-8.91, 1.26, 13.79], [-8.91, 3.78, 13.79], [-8.91, 2.52, 15.57], [-10.69, 3.78, 15.57], [-10.69, 1.26, 15.57], [-10.69, 0.0, 17.35], [-8.91, 1.26, 17.35], [-8.91, 3.78, 17.35], [-8.91, 2.52, 19.13], [-10.69, 3.78, 19.13], [-10.69, 1.26, 19.13], [-10.7, 0.05, 20.81], [-8.93, 1.33, 20.89], [-8.95, 3.86, 21.14], [-8.87, 2.35, 22.7], [-10.69, 3.37, 23.51], [-10.69, 0.99, 22.68], [-10.47, 0.08, 24.66], [-8.81, 1.09, 24.29], [-8.71, 3.83, 25.53], [-3.56, 5.03, 6.87], [-5.34, 1.21, 6.62], [-5.34, 3.82, 6.62], [-5.34, 2.52, 8.27], [-3.56, 3.76, 8.44], [-7.12, 1.26, 8.44], [-7.13, 0.0, 10.3], [-5.34, 1.26, 10.22], [-5.34, 3.78, 10.22], [-5.34, 2.52, 12.01], [-7.12, 3.78, 12.01], [-3.56, 1.26, 12.01], [-7.12, 0.0, 13.79], [-5.34, 1.26, 13.79], [-5.34, 3.78, 13.79], [-5.34, 2.52, 15.57], [-7.12, 3.78, 15.57], [-7.12, 1.26, 15.57], [-7.12, 0.0, 17.35], [-5.34, 1.26, 17.35], [-5.34, 3.78, 17.35], [-5.34, 2.52, 19.13], [-7.12, 3.78, 19.13], [-7.12, 1.26, 19.13], [-7.12, 0.03, 20.82], [-5.33, 1.31, 20.88], [-5.34, 3.85, 21.08], [-5.34, 2.35, 22.68], [-7.12, 3.47, 23.18], [-7.13, 1.02, 22.59], [-7.07, 0.01, 24.61], [-5.39, 1.11, 24.28], [-5.48, 3.88, 25.53], [-14.25, 5.03, 6.87], [-1.78, 1.21, 6.62], [-1.78, 3.82, 6.62], [-1.78, 2.52, 8.27], [-14.25, 3.76, 8.44], [-3.56, 1.26, 8.44], [-3.56, 0.0, 10.3], [-1.78, 1.26, 10.22], [-1.78, 3.78, 10.22], [-1.78, 2.52, 12.01], [-3.56, 3.78, 12.01], [-0.0, 1.26, 12.01], [-3.56, 0.0, 13.79], [-1.78, 1.26, 13.79], [-1.78, 3.78, 13.79], [-1.78, 2.52, 15.57], [-3.56, 3.78, 15.57], [-3.56, 1.26, 15.57], [-3.56, 0.0, 17.35], [-1.78, 1.26, 17.35], [-1.78, 3.78, 17.35], [-1.78, 2.52, 19.13], [-3.56, 3.78, 19.13], [-3.56, 1.26, 19.13], [-3.56, 0.04, 20.82], [-1.77, 1.33, 20.91], [-1.74, 3.85, 21.18], [-1.83, 2.32, 22.76], [-3.6, 3.49, 23.26], [-3.56, 1.05, 22.62], [-3.69, 0.05, 24.67], [-1.87, 1.04, 24.4], [-2.55, 3.94, 25.85], [-10.69, 5.03, 6.87], [-12.47, 1.21, 6.62], [-12.47, 3.82, 6.62], [-12.47, 2.52, 8.27], [-10.69, 3.76, 8.44], [-14.25, 1.26, 8.44], [-0.0, 0.0, 10.3], [-12.47, 1.26, 10.22], [-12.47, 3.78, 10.22], [-12.47, 2.52, 12.01], [0.0, 3.78, 12.01], [-10.69, 1.26, 12.01], [0.0, 0.0, 13.79], [-12.47, 1.26, 13.79], [-12.47, 3.78, 13.79], [-12.47, 2.52, 15.57], [0.0, 3.78, 15.57], [0.0, 1.26, 15.57], [0.0, 0.0, 17.35], [-12.47, 1.26, 17.35], [-12.47, 3.78, 17.35], [-12.47, 2.52, 19.13], [0.0, 3.78, 19.13], [0.0, 1.26, 19.13], [-14.25, 0.06, 20.83], [-12.45, 1.34, 20.93], [-12.48, 3.84, 21.25], [-12.44, 2.26, 22.83], [-0.04, 3.43, 23.59], [-14.24, 1.09, 22.66], [-0.09, 0.1, 24.71], [-12.42, 0.82, 24.46], [-14.0, 4.6, 26.53], [-6.9, 2.94, 38.18], [-5.47, 2.56, 36.93], [-6.9, 1.3, 36.18], [-5.48, 3.96, 35.64], [-6.9, 0.05, 34.56], [-5.48, 1.2, 33.58], [-6.9, 3.68, 33.2], [-5.47, 2.59, 32.13], [-6.91, 1.49, 31.08], [-5.5, 4.01, 30.69], [-6.89, 0.11, 29.62], [-5.47, 1.2, 28.55], [-6.97, 3.73, 28.13], [-5.65, 2.62, 27.05], [-6.98, 1.33, 26.25], [-9.75, 2.94, 38.18], [-8.32, 2.56, 36.93], [-9.75, 1.3, 36.18], [-8.33, 3.96, 35.64], [-9.75, 0.05, 34.56], [-8.33, 1.2, 33.58], [-9.75, 3.68, 33.2], [-8.32, 2.59, 32.13], [-9.75, 1.52, 31.09], [-8.24, 4.0, 30.75], [-9.56, 0.04, 29.75], [-8.43, 1.24, 28.62], [-9.73, 3.72, 28.28], [-8.39, 2.62, 27.03], [-10.08, 1.16, 26.4], [-12.6, 2.94, 38.18], [-11.17, 2.56, 36.93], [-12.6, 1.3, 36.18], [-11.18, 3.96, 35.64], [-12.6, 0.05, 34.56], [-11.18, 1.2, 33.58], [-12.6, 3.68, 33.2], [-11.17, 2.59, 32.13], [-12.59, 1.49, 31.17], [-11.06, 4.14, 30.85], [-12.75, 0.02, 29.81], [-11.2, 0.91, 28.86], [-12.29, 3.45, 28.79], [-11.0, 2.34, 27.64], [-12.32, 2.7, 26.39], [-1.2, 2.94, 38.18], [-14.02, 2.56, 36.93], [-1.2, 1.3, 36.18], [-14.03, 3.96, 35.64], [-1.2, 0.05, 34.56], [-14.03, 1.2, 33.58], [-1.2, 3.68, 33.2], [-14.02, 2.59, 32.13], [-1.22, 1.54, 31.09], [-14.15, 4.12, 30.95], [-1.11, 0.08, 29.66], [-13.94, 1.35, 28.83], [-1.46, 3.55, 28.49], [-13.9, 3.12, 27.68], [-0.87, 1.99, 26.56], [-4.05, 2.94, 38.18], [-2.62, 2.56, 36.93], [-4.05, 1.3, 36.18], [-2.63, 3.96, 35.64], [-4.05, 0.05, 34.56], [-2.63, 1.2, 33.58], [-4.05, 3.68, 33.2], [-2.62, 2.59, 32.13], [-4.07, 1.5, 31.05], [-2.71, 4.12, 30.71], [-4.16, 0.04, 29.59], [-2.64, 1.01, 28.65], [-4.16, 3.6, 28.14], [-2.56, 2.55, 27.14], [-3.98, 1.54, 26.32]], "relaxed_positions_A": [[-7.12, 5.03, 6.87], [-8.91, 1.21, 6.62], [-8.91, 3.82, 6.62], [-8.9, 2.52, 8.27], [-7.12, 3.76, 8.44], [-10.69, 1.26, 8.44], [-10.69, 0.0, 10.3], [-8.91, 1.26, 10.22], [-8.91, 3.78, 10.22], [-8.91, 2.52, 12.01], [-10.69, 3.78, 12.01], [-7.12, 1.26, 12.01], [-10.69, 0.0, 13.79], [-8.91, 1.26, 13.79], [-8.91, 3.78, 13.79], [-8.91, 2.52, 15.57], [-10.69, 3.78, 15.57], [-10.69, 1.26, 15.57], [-10.69, 0.0, 17.35], [-8.91, 1.26, 17.35], [-8.91, 3.78, 17.35], [-8.91, 2.52, 19.13], [-10.69, 3.78, 19.13], [-10.69, 1.26, 19.13], [-10.68, -0.0, 20.89], [-8.95, 1.13, 20.86], [-9.01, 3.69, 20.94], [-8.83, 2.41, 22.58], [-10.73, 3.68, 23.12], [-10.66, 1.24, 22.61], [-10.38, 0.18, 24.51], [-8.63, 1.0, 24.02], [-8.98, 3.79, 25.35], [-3.56, 5.03, 6.87], [-5.34, 1.21, 6.62], [-5.34, 3.82, 6.62], [-5.34, 2.52, 8.27], [-3.56, 3.76, 8.44], [-7.12, 1.26, 8.44], [-7.13, 0.0, 10.3], [-5.34, 1.26, 10.22], [-5.34, 3.78, 10.22], [-5.34, 2.52, 12.01], [-7.12, 3.78, 12.01], [-3.56, 1.26, 12.01], [-7.12, 0.0, 13.79], [-5.34, 1.26, 13.79], [-5.34, 3.78, 13.79], [-5.34, 2.52, 15.57], [-7.12, 3.78, 15.57], [-7.12, 1.26, 15.57], [-7.12, 0.0, 17.35], [-5.34, 1.26, 17.35], [-5.34, 3.78, 17.35], [-5.34, 2.52, 19.13], [-7.12, 3.78, 19.13], [-7.12, 1.26, 19.13], [-7.07, -0.02, 20.95], [-5.31, 0.91, 20.62], [-5.33, 3.54, 21.05], [-5.4, 2.59, 22.95], [-7.26, 3.94, 22.94], [-7.02, 1.67, 22.11], [-7.14, -0.29, 24.88], [-5.58, 0.87, 24.0], [-5.35, 3.56, 24.95], [-14.25, 5.03, 6.87], [-1.78, 1.21, 6.62], [-1.78, 3.82, 6.62], [-1.78, 2.52, 8.27], [-14.25, 3.76, 8.44], [-3.56, 1.26, 8.44], [-3.56, 0.0, 10.3], [-1.78, 1.26, 10.22], [-1.78, 3.78, 10.22], [-1.78, 2.52, 12.01], [-3.56, 3.78, 12.01], [0.0, 1.26, 12.01], [-3.56, 0.0, 13.79], [-1.78, 1.26, 13.79], [-1.78, 3.78, 13.79], [-1.78, 2.52, 15.57], [-3.56, 3.78, 15.57], [-3.56, 1.26, 15.57], [-3.56, 0.0, 17.35], [-1.78, 1.26, 17.35], [-1.78, 3.78, 17.35], [-1.78, 2.52, 19.13], [-3.56, 3.78, 19.13], [-3.56, 1.26, 19.13], [-3.61, -0.03, 20.96], [-1.81, 1.19, 20.91], [-1.63, 3.71, 20.98], [-1.83, 2.44, 22.66], [-3.45, 3.93, 22.86], [-3.69, 1.47, 22.54], [-3.72, 0.17, 24.52], [-1.91, 1.07, 24.18], [-2.61, 3.89, 25.56], [-10.69, 5.03, 6.87], [-12.47, 1.21, 6.62], [-12.47, 3.82, 6.62], [-12.47, 2.52, 8.27], [-10.69, 3.76, 8.44], [-14.25, 1.26, 8.44], [-0.0, 0.0, 10.3], [-12.47, 1.26, 10.22], [-12.47, 3.78, 10.22], [-12.47, 2.52, 12.01], [0.0, 3.78, 12.01], [-10.69, 1.26, 12.01], [0.0, 0.0, 13.79], [-12.47, 1.26, 13.79], [-12.47, 3.78, 13.79], [-12.47, 2.52, 15.57], [0.0, 3.78, 15.57], [0.0, 1.26, 15.57], [0.0, 0.0, 17.35], [-12.47, 1.26, 17.35], [-12.47, 3.78, 17.35], [-12.47, 2.52, 19.13], [0.0, 3.78, 19.13], [0.0, 1.26, 19.13], [-14.26, 0.05, 20.87], [-12.44, 1.25, 20.88], [-12.54, 3.75, 21.08], [-12.43, 2.36, 22.73], [-0.05, 3.69, 23.41], [-14.23, 1.31, 22.56], [-0.07, 0.31, 24.65], [-12.39, 0.91, 24.32], [-13.97, 4.59, 26.36], [-6.89, 2.97, 38.02], [-5.46, 2.58, 36.76], [-6.89, 1.33, 36.02], [-5.47, 3.99, 35.48], [-6.89, 0.08, 34.4], [-5.47, 1.23, 33.42], [-6.89, 3.7, 33.04], [-5.46, 2.61, 31.97], [-6.89, 1.54, 30.94], [-5.43, 4.06, 30.54], [-6.88, 0.11, 29.48], [-5.49, 1.23, 28.44], [-6.92, 3.75, 28.11], [-5.68, 2.64, 26.88], [-6.95, 1.22, 26.17], [-9.74, 2.97, 38.02], [-8.31, 2.58, 36.76], [-9.74, 1.33, 36.02], [-8.32, 3.99, 35.48], [-9.74, 0.08, 34.4], [-8.32, 1.23, 33.42], [-9.74, 3.7, 33.04], [-8.31, 2.61, 31.97], [-9.74, 1.55, 30.91], [-8.26, 4.04, 30.62], [-9.58, 0.07, 29.6], [-8.35, 1.27, 28.5], [-9.67, 3.74, 28.11], [-8.26, 2.62, 26.95], [-9.97, 1.24, 26.22], [-12.59, 2.97, 38.02], [-11.16, 2.58, 36.76], [-12.59, 1.33, 36.02], [-11.17, 3.99, 35.48], [-12.59, 0.08, 34.4], [-11.17, 1.23, 33.42], [-12.59, 3.7, 33.04], [-11.16, 2.61, 31.97], [-12.59, 1.49, 31.02], [-11.05, 4.13, 30.67], [-12.77, 0.04, 29.62], [-11.2, 0.98, 28.65], [-12.25, 3.54, 28.53], [-10.95, 2.4, 27.43], [-12.32, 2.65, 26.23], [-1.19, 2.97, 38.02], [-14.01, 2.58, 36.76], [-1.19, 1.33, 36.02], [-14.02, 3.99, 35.48], [-1.19, 0.08, 34.4], [-14.02, 1.23, 33.42], [-1.19, 3.7, 33.04], [-14.01, 2.61, 31.97], [-1.2, 1.55, 30.93], [-14.17, 4.08, 30.74], [-1.1, 0.1, 29.47], [-13.92, 1.41, 28.61], [-1.51, 3.63, 28.21], [-13.91, 3.11, 27.53], [-0.85, 1.95, 26.27], [-4.04, 2.97, 38.02], [-2.61, 2.58, 36.76], [-4.04, 1.33, 36.02], [-2.62, 3.99, 35.48], [-4.04, 0.08, 34.4], [-2.62, 1.23, 33.42], [-4.04, 3.7, 33.04], [-2.61, 2.61, 31.97], [-4.06, 1.52, 30.89], [-2.71, 4.12, 30.55], [-4.09, 0.07, 29.4], [-2.65, 1.13, 28.45], [-4.17, 3.68, 27.88], [-2.54, 2.56, 26.93], [-4.0, 1.51, 26.12]], "largest_force_eV_per_A": 0.073}, "notes_on_the_results": {"warnings": ["The joined cell has rearranged, moving an atom of O in HfO₂ by 2.5 Å, and another search could end elsewhere.", "The crystals have begun to react or mix, and the values include that. These atoms have lost at least half of their shortest bonds to their own crystal, and are bonded to the other: 2 O of HfO₂ (from Hf to Ta).", "The joined cell is the search's own, and wasn't started again from the lower bare film, so it may not be the lowest. A lower one would have a higher work, and could have another line-up and dipole.", "The comparison with measurements had each search's own bare slabs and joined cell, so it doesn't test a work that is found this way."]}, "run_times": ["structure search with the learned potential PET-MAD and D3 (207 atoms): 753 s on 16 vCPUs (Intel Xeon).", "r²SCAN+rVV10 potentials and edges of a bulk crystal in our DFT code (3 atoms): 7 s on 16 vCPUs (Intel Xeon).", "HSE06 band edges of a bulk crystal in our DFT code (3 atoms): 8 s on 16 vCPUs (Intel Xeon).", "r²SCAN+rVV10 relaxation of a slab in our DFT code, 4 runs (75 to 207 atoms): 231 to 4,035 s each on 16 vCPUs (Intel Xeon).", "r²SCAN+rVV10 single point of a slab in our DFT code, 3 runs (75 to 207 atoms): 67 to 788 s each on 16 vCPUs (Intel Xeon).", "r²SCAN+rVV10 relaxation of the film that starts from the table's slab in our DFT code (75 atoms): 473 s on 16 vCPUs (Intel Xeon).", "r²SCAN+rVV10 single point of the film that starts from the table's slab in our DFT code (75 atoms): 118 s on 16 vCPUs (Intel Xeon).", "HSE06 band edges of HfO₂, at listed points and over the zone, in our DFT code (3 atoms): 7 s on 16 vCPUs (Intel Xeon)."]}